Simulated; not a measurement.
{"series": "Paramagnetic pairs with Be on a site of Ga in wurtzite GaN, at the charge -1", "what_changes": "its partner (a small v is a vacancy)", "about": "These values are gathered from the members' own records, and the series may have further members that aren't given here. A pair of members is compared in the methods that have both. The methods disagree on it if two put it in opposite orders, each by more than any stated margin, and it's otherwise too close to tell if one is within that margin. Signs are counted likewise. A percentage is null where the mean size is within the margin. Agreement between methods doesn't show that they're right.", "quantities": [{"quantity": "the principal hyperfine coupling of ⁶⁹Ga, for the shell and along the axis where it's largest in HSE06, in MHz", "methods_and_checks": ["These are calculated by DFT in VASP, in HSE06, a dielectric-dependent PBE0, r²SCAN and PBEsol, all at HSE06's static structure, with no spin–orbit coupling. Even in the hybrids, a small isotropic part can be off by tens of per cent or more for that reason, as each record's tests on radicals show. Each cell has one k-point. For the same spin density a coupling goes as 1/S. Against measured couplings, HSE06's median error in size was 7% for nuclei other than transition-metal guests' own, which passed our check, and 39% for those, which missed it: d³ and d⁵ ions were too small, and the d⁷ and d⁸ ions of Co, Ni and Cu too large."], "members": [{"member": "Be_Ga, S = 1/2", "HSE06": -110.0, "DD-PBE0": -105.0, "r²SCAN": -113.0, "PBEsol": -95.3}, {"member": "Ca_Ga, S = 1/2", "HSE06": -98.7, "DD-PBE0": -93.6, "r²SCAN": -98.1, "PBEsol": -77.0}, {"member": "Cd_Ga, S = 1/2", "HSE06": -102.0, "DD-PBE0": -95.5, "r²SCAN": -97.1, "PBEsol": -70.3}, {"member": "F_i, S = 1/2", "HSE06": -104.0, "DD-PBE0": -98.3, "r²SCAN": -106.0, "PBEsol": -86.8}, {"member": "Fe_Ga, S = 5/2", "HSE06": 11.2, "DD-PBE0": 12.3, "r²SCAN": 12.9, "PBEsol": 17.0}, {"member": "Mg_Ga, S = 1/2", "HSE06": -104.0, "DD-PBE0": -98.4, "r²SCAN": -99.7, "PBEsol": -68.9}, {"member": "Mn_Ga, S = 2", "HSE06": 23.5, "DD-PBE0": 24.3, "r²SCAN": 28.3, "PBEsol": 29.2}, {"member": "Zn_Ga, S = 1/2", "HSE06": -104.0, "DD-PBE0": -98.1, "r²SCAN": -100.0, "PBEsol": -73.9}, {"member": "v_Ga, S = 3/2", "note": "another state is close", "HSE06": -40.8, "DD-PBE0": -39.1, "r²SCAN": -42.4, "PBEsol": -37.5}], "agreement": {"margin": 1.0, "all methods": {"on_each_member's_sign": {"agree": 9, "disagree": 0}, "on_each_pair's_order": {"agree": 29, "disagree": 4, "too_close_to_tell": 3}}, "DD-PBE0 against HSE06": {"on_each_member's_sign": {"agree": 9, "disagree": 0}, "on_each_pair's_order": {"agree": 33, "disagree": 0, "too_close_to_tell": 3}, "mean_difference": 4.16, "mean_absolute_difference_as_percent_of_the_mean_size": 5.4, "mean_absolute_difference_in_changes_between_members_as_percent_of_their_mean_size": 4.5}, "r²SCAN against HSE06": {"on_each_member's_sign": {"agree": 9, "disagree": 0}, "on_each_pair's_order": {"agree": 32, "disagree": 0, "too_close_to_tell": 4}, "mean_difference": 1.52, "mean_absolute_difference_as_percent_of_the_mean_size": 3.9, "mean_absolute_difference_in_changes_between_members_as_percent_of_their_mean_size": 6.6}, "PBEsol against HSE06": {"on_each_member's_sign": {"agree": 9, "disagree": 0}, "on_each_pair's_order": {"agree": 29, "disagree": 4, "too_close_to_tell": 3}, "mean_difference": 18.4, "mean_absolute_difference_as_percent_of_the_mean_size": 23.7, "mean_absolute_difference_in_changes_between_members_as_percent_of_their_mean_size": 25.8}}}, {"quantity": "the principal hyperfine coupling of ¹⁴N, for the shell and along the axis where it's largest in HSE06, in MHz", "methods_and_checks": ["These are calculated by DFT in VASP, in HSE06, a dielectric-dependent PBE0, r²SCAN and PBEsol, all at HSE06's static structure, with no spin–orbit coupling. Even in the hybrids, a small isotropic part can be off by tens of per cent or more for that reason, as each record's tests on radicals show. Each cell has one k-point. For the same spin density a coupling goes as 1/S. Against measured couplings, HSE06's median error in size was 7% for nuclei other than transition-metal guests' own, which passed our check, and 39% for those, which missed it: d³ and d⁵ ions were too small, and the d⁷ and d⁸ ions of Co, Ni and Cu too large."], "members": [{"member": "Be_Ga, S = 1/2", "HSE06": 102.0, "DD-PBE0": 98.1, "r²SCAN": 124.0, "PBEsol": 79.2}, {"member": "Ca_Ga, S = 1/2", "HSE06": 104.0, "DD-PBE0": 99.6, "r²SCAN": 122.0, "PBEsol": 74.7}, {"member": "Cd_Ga, S = 1/2", "HSE06": 84.4, "DD-PBE0": 78.4, "r²SCAN": 93.2, "PBEsol": 51.1}, {"member": "F_i, S = 1/2", "HSE06": 110.0, "DD-PBE0": 106.0, "r²SCAN": 134.0, "PBEsol": 91.4}, {"member": "Fe_Ga, S = 5/2", "HSE06": 7.02, "DD-PBE0": 6.96, "r²SCAN": 8.41, "PBEsol": 6.48}, {"member": "Mg_Ga, S = 1/2", "HSE06": 86.8, "DD-PBE0": 80.0, "r²SCAN": 89.0, "PBEsol": 48.1}, {"member": "Mn_Ga, S = 2", "HSE06": -7.71, "DD-PBE0": -6.8, "r²SCAN": -5.96, "PBEsol": -4.75}, {"member": "Zn_Ga, S = 1/2", "HSE06": 85.8, "DD-PBE0": 80.1, "r²SCAN": 95.4, "PBEsol": 52.7}, {"member": "v_Ga, S = 3/2", "note": "another state is close", "HSE06": 36.9, "DD-PBE0": 34.8, "r²SCAN": 42.8, "PBEsol": 27.1}], "agreement": {"margin": 1.0, "all methods": {"on_each_member's_sign": {"agree": 9, "disagree": 0}, "on_each_pair's_order": {"agree": 33, "disagree": 2, "too_close_to_tell": 1}}, "DD-PBE0 against HSE06": {"on_each_member's_sign": {"agree": 9, "disagree": 0}, "on_each_pair's_order": {"agree": 35, "disagree": 0, "too_close_to_tell": 1}, "mean_difference": -3.56, "mean_absolute_difference_as_percent_of_the_mean_size": 5.4, "mean_absolute_difference_in_changes_between_members_as_percent_of_their_mean_size": 6.3}, "r²SCAN against HSE06": {"on_each_member's_sign": {"agree": 9, "disagree": 0}, "on_each_pair's_order": {"agree": 33, "disagree": 2, "too_close_to_tell": 1}, "mean_difference": 10.4, "mean_absolute_difference_as_percent_of_the_mean_size": 15.0, "mean_absolute_difference_in_changes_between_members_as_percent_of_their_mean_size": 20.9}, "PBEsol against HSE06": {"on_each_member's_sign": {"agree": 9, "disagree": 0}, "on_each_pair's_order": {"agree": 33, "disagree": 2, "too_close_to_tell": 1}, "mean_difference": -20.4, "mean_absolute_difference_as_percent_of_the_mean_size": 30.3, "mean_absolute_difference_in_changes_between_members_as_percent_of_their_mean_size": 36.0}}}]}